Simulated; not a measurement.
{"formula": "RbAl(SeO3)(SeO4)", "space_group": "R-3m", "property": "orbital make-up of the electronic states", "method": {"name": "r²SCAN, with Löwdin's projections of the states", "program": "our DFT code", "known_error": "In our tests on 61 crystals, our DFT code and VASP agreed within 0.05 eV on a centre and 1 point on a share nine times in ten, but another choice of orbitals often changes a share by 10 to 60% of itself, and typically moves a centre by 0.1 eV, or by 0.3 for an early metal's d and 0.7 for a metal's p."}, "notes": ["Our DFT code projects the states on free atoms' orbitals, made orthogonal by Löwdin's method, and our own script averages over energy, so counts and shares are approximate.", "A shell's centre is the mean energy of the middle 80% of its filled states, over all its element's atoms, and its marks are the means around their 10% and 90% points. Its count includes its share of the bonds, so a formally empty shell has one too.", "Energies are from the valence-band top, and states are counted down to −12 eV, or −17 for Rb 4p. A shell may have gaps between its marks, so its centre is a mean and needn't be a level. Weight in a distant band can pull a mark far out, and the centre too.", "The shares of the highest filled and the lowest empty state are means over any states that are degenerate with them. Those within 0.3 eV can differ, since a flatter band nearby can outweigh that state.", "These states are calculated without spin–orbit coupling, which would split Rb 4p and Se 4p.", "The remaining notes are on the crystal's structure and ground state.", "The gap in r²SCAN is typically 20 to 30% too narrow, by our tests."], "caution": "Some of these results are doubtful; see the notes after them.", "values": {"filled_shells": {"Rb 4p": {"electrons_per_atom": 6.0, "centre_eV": -8.13, "lower_mark_eV": -8.3, "upper_mark_eV": -7.9}, "Al 3p": {"electrons_per_atom": 0.8, "centre_eV": -5.59, "lower_mark_eV": -10.2, "upper_mark_eV": -2.3}, "Se 4p": {"electrons_per_atom": 1.8, "centre_eV": -5.23, "lower_mark_eV": -7.1, "upper_mark_eV": -1.3}, "O 2p": {"electrons_per_atom": 4.9, "centre_eV": -2.71, "lower_mark_eV": -6.8, "upper_mark_eV": -0.7}}, "shares_within_0.3_eV_of_the_valence_band_top_percent": {"O 2p": 80, "Se 4p": 11, "the rest": 9}, "shares_within_0.3_eV_of_the_conduction_band_bottom_percent": {"O 2p": 33, "Al 3p": 5, "Se 4p": 2, "the rest": 60}, "shares_of_the_highest_filled_state_percent": {"O 2p": 99, "the rest": 1}, "shares_of_the_lowest_empty_state_percent": {"O 2p": 31, "Al 3p": 5, "Se 4p": 2, "the rest": 62}}, "structure": {"cell": {"a": 5.292, "c": 41.309}, "sites": [["Rb", "3a", 0, 0, 0], ["Rb", "3b", 0, 0, 0.5], ["Al", "6c", 0, 0, 0.0988], ["Se", "6c", 0, 0, 0.2295], ["Se", "6c", 0, 0, 0.3877], ["O", "6c", 0, 0, 0.3487], ["O", "18h", 0.1637, 0.8363, 0.0675], ["O", "18h", 0.1642, 0.8358, 0.7898]], "relaxed_in": "r²SCAN", "starting_structure": "a guess, made by putting other elements into another crystal's structure, and relaxing or resizing it with learned potentials"}, "ground_state": {"method": "r²SCAN", "program": "our DFT code", "energy_above_hull_meV_per_atom": 10, "magnetic_order": "none"}, "notes_on_the_results": {"notes": ["What a shell has below the lowest energy that is counted, as in the 2s bands of N, O and F, is left out, so its count can be short. That limit may run through a band here, so the marks and centres of Al 3p may depend on it.", "The highest energy at which Rb 4p holds most of the states is −7.94 eV, with no empty range between that and the next filled states.", "The rest of the states lies in shells that aren't named, such as most elements' outer s, or in no orbital, as between the atoms. At the conduction-band bottom it is so large that the named shells are a poor description. Most metals' empty p shells aren't projected on, so their neighbours' counts and shares take in part of that weight."]}, "run_times": {"this_property": ["Our DFT code, r²SCAN single point with density of states (22 atoms, 6×6×6 k-mesh, 12×12×12 k-mesh for the density of states): 68 s on 16 vCPUs (Intel Xeon)."]}}